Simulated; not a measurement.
{"formula": "Rb4GeBr6", "space_group": "R-3c", "property": "effective masses", "method": {"name": "r²SCAN+rVV10 without spin–orbit coupling or phonons, as the bare bands' conductivity masses, averaged over each edge's carriers at 300 K", "program": "The DFT code and BoltzTraP2 26.3.1"}, "notes": ["A carrier's mass is the harmonic mean over directions.", "The distance to the next band is the least at one k-point, among the states within 0.1 eV of the edge.", "Spin–orbit coupling splits a degenerate valence top, and can make the holes' density-of-states mass lighter.", "Coordinates of k are in the reciprocal axes of the conventional cell.", "The remaining notes are on the crystal's structure and ground state.", "The gap of a halide in r²SCAN+rVV10 is typically 25 to 35% too narrow, by our tests."], "caution": "Some of these results are doubtful; see the notes after them.", "structure": {"cell": {"a": 12.949, "c": 16.217}, "sites": [["Rb", "6a", 0, 0, 0.25], ["Rb", "18e", 0.3787, 0, 0.25], ["Ge", "6b", 0, 0, 0], ["Br", "36f", 0.0311, 0.1923, 0.399]], "relaxed_in": "r²SCAN+rVV10", "starting_structure": "a guess, made by putting other elements into another crystal's structure, and relaxing or resizing it with learned potentials"}, "values": {"electron_mass_mₑ": 4.2, "electron_masses_by_direction_mₑ": {"in the ab plane": 4.2, "along c": 4.4}, "electron_density_of_states_mass_mₑ": 3.9, "effective_density_of_conduction_states_at_300_K_per_cm3": 1.9e+20, "conduction_bottom_at": "Γ", "distance_to_the_next_conduction_band_eV": 0.0, "hole_mass_mₑ": 4.7, "hole_masses_by_direction_mₑ": {"in the ab plane": 4.8, "along c": 4.5}, "hole_density_of_states_mass_mₑ": 5.7, "effective_density_of_valence_states_at_300_K_per_cm3": 3.4e+20, "valence_top_at": "zone-boundary point k = (0, 0, 1.5)", "distance_to_the_next_valence_band_eV": 0.0}, "ground_state": {"method": "r²SCAN+rVV10", "program": "dft", "energy_above_hull_meV_per_atom": 0, "magnetic_order": "none"}, "notes_on_the_results": {"notes": ["Two bands meet at the valence top, to within 5 meV."], "on_the_method": {"known_error": "We have no test on bands as narrow as its electrons' and holes', whose masses depend strongly on the functional, and whose real carriers often hop as small polarons."}}, "run_times": {"this_property": ["r²SCAN+rVV10 single point with band energies, 5 runs (22 atoms, 3×3×3 k-mesh): from 15 s (bands at 14 k-points) to 50 s (bands at 320 k-points) on 16 vCPUs, summing to 2.3 min.", "BoltzTraP2, band interpolation and Boltzmann transport (22 atoms, 8 bands, 219 irreducible k-points): 4 s on 4 vCPUs (AMD EPYC).", "Together these used 38 vCPU-minutes."]}}